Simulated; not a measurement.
{"series": "Ordered monolayers: R–PO(OH)₂ → RPO₃H* + H*; bare β-Ga₂O₃(010), rebuilt into ridges; 2.91 molecules per nm²", "what_changes": "the tail", "about": "These values are gathered from the members' own records, and the series may have further members that aren't given here. A pair of members is compared in the methods that have both. The methods disagree on it if two put it in opposite orders, each by more than any stated margin, and it's otherwise too close to tell if one is within that margin. Signs are counted likewise. A percentage is null where the mean size is within the margin. Agreement between methods doesn't show that they're right.", "quantities": [{"quantity": "the energy of the equation, per molecule, in eV", "methods_and_checks": ["Plane-wave PAW DFT in VASP 6.6.1, at 0 K with no vibrations. rev-vdW-DF2 relaxed the structures, and r²SCAN+rVV10, optB88-vdW and BEEF-vdW are single points on those. These calculations missed our marks against measured monolayers, as their changes of work function are off by 69 to 87%, mostly too negative, and their energies are unchecked. A second, harder search of 55 random layers found a packing over 0.1 eV lower for 3 of them, by up to 0.3 eV (16%). It moved their changes of work function, which depend strongly on the packing, by about 0.14 eV (12%) on average, and by up to 1.6 eV."], "members": [{"member": "R = butyl", "note": "Protons moved as it relaxed. In each cell the molecules have given 4 to the face, where by the equation they give 2. The values are of the relaxed structure.", "rev-vdW-DF2": -3.68, "r²SCAN+rVV10": -4.19, "optB88-vdW": -3.99, "BEEF-vdW": -3.12}, {"member": "R = phenyl", "note": "Protons moved as it relaxed. In each cell the molecules have given 4 to the face, where by the equation they give 2. The values are of the relaxed structure.", "rev-vdW-DF2": -3.77, "r²SCAN+rVV10": -4.3, "optB88-vdW": -4.08, "BEEF-vdW": -3.21}, {"member": "R = octyl", "note": "Protons moved as it relaxed. In each cell the molecules have given 4 to the face, where by the equation they give 2. The values are of the relaxed structure.", "rev-vdW-DF2": -3.98, "r²SCAN+rVV10": -4.49, "optB88-vdW": -4.42, "BEEF-vdW": -3.4}, {"member": "R = 1H,1H,2H,2H-perfluorodecyl", "note": "Protons moved as it relaxed. In each cell the molecules have given 4 to the face, where by the equation they give 2. The values are of the relaxed structure.", "rev-vdW-DF2": -4.01, "r²SCAN+rVV10": -4.68, "optB88-vdW": -4.64, "BEEF-vdW": -3.65}, {"member": "R = dodecyl", "note": "Protons moved as it relaxed. In each cell the molecules have given 4 to the face, where by the equation they give 2. The values are of the relaxed structure.", "rev-vdW-DF2": -4.31, "r²SCAN+rVV10": -4.8, "optB88-vdW": -4.89, "BEEF-vdW": -3.68}, {"member": "R = octadecyl", "note": "Protons moved as it relaxed. In each cell the molecules have given 4 to the face, where by the equation they give 2. The values are of the relaxed structure. One of the face's Ga has moved by 1.3 Å under the layer, and the values include that change of the face.", "rev-vdW-DF2": -4.8, "r²SCAN+rVV10": -5.31, "optB88-vdW": -5.6, "BEEF-vdW": -4.06}], "agreement": {"margin": 0.1, "all methods": {"on_each_member's_sign": {"agree": 6, "disagree": 0}, "on_each_pair's_order": {"agree": 12, "disagree": 0, "too_close_to_tell": 3}}, "r²SCAN+rVV10 against rev-vdW-DF2": {"on_each_member's_sign": {"agree": 6, "disagree": 0}, "on_each_pair's_order": {"agree": 13, "disagree": 0, "too_close_to_tell": 2}, "mean_difference": -0.537, "mean_absolute_difference_as_percent_of_the_mean_size": 13.1, "mean_absolute_difference_in_changes_between_members_as_percent_of_their_mean_size": 13.2}, "optB88-vdW against rev-vdW-DF2": {"on_each_member's_sign": {"agree": 6, "disagree": 0}, "on_each_pair's_order": {"agree": 13, "disagree": 0, "too_close_to_tell": 2}, "mean_difference": -0.512, "mean_absolute_difference_as_percent_of_the_mean_size": 12.5, "mean_absolute_difference_in_changes_between_members_as_percent_of_their_mean_size": 49.0}, "BEEF-vdW against rev-vdW-DF2": {"on_each_member's_sign": {"agree": 6, "disagree": 0}, "on_each_pair's_order": {"agree": 12, "disagree": 0, "too_close_to_tell": 3}, "mean_difference": 0.572, "mean_absolute_difference_as_percent_of_the_mean_size": 14.0, "mean_absolute_difference_in_changes_between_members_as_percent_of_their_mean_size": 29.4}}}, {"quantity": "the change of work function, in eV", "methods_and_checks": ["Plane-wave PAW DFT in VASP 6.6.1, at 0 K with no vibrations. rev-vdW-DF2 relaxed the structures, and r²SCAN+rVV10, optB88-vdW and BEEF-vdW are single points on those. These calculations missed our marks against measured monolayers, as their changes of work function are off by 69 to 87%, mostly too negative, and their energies are unchecked. A second, harder search of 55 random layers found a packing over 0.1 eV lower for 3 of them, by up to 0.3 eV (16%). It moved their changes of work function, which depend strongly on the packing, by about 0.14 eV (12%) on average, and by up to 1.6 eV."], "members": [{"member": "R = butyl", "note": "Protons moved as it relaxed. In each cell the molecules have given 4 to the face, where by the equation they give 2. The values are of the relaxed structure.", "rev-vdW-DF2": -1.85, "r²SCAN+rVV10": -1.86, "optB88-vdW": -1.84, "BEEF-vdW": -1.79}, {"member": "R = phenyl", "note": "Protons moved as it relaxed. In each cell the molecules have given 4 to the face, where by the equation they give 2. The values are of the relaxed structure.", "rev-vdW-DF2": -2.01, "r²SCAN+rVV10": -2.03, "optB88-vdW": -2.01, "BEEF-vdW": -1.96}, {"member": "R = octyl", "note": "Protons moved as it relaxed. In each cell the molecules have given 4 to the face, where by the equation they give 2. The values are of the relaxed structure.", "rev-vdW-DF2": -1.75, "r²SCAN+rVV10": -1.76, "optB88-vdW": -1.75, "BEEF-vdW": -1.7}, {"member": "R = 1H,1H,2H,2H-perfluorodecyl", "note": "Protons moved as it relaxed. In each cell the molecules have given 4 to the face, where by the equation they give 2. The values are of the relaxed structure.", "rev-vdW-DF2": -0.17, "r²SCAN+rVV10": -0.16, "optB88-vdW": -0.16, "BEEF-vdW": -0.1}, {"member": "R = dodecyl", "note": "Protons moved as it relaxed. In each cell the molecules have given 4 to the face, where by the equation they give 2. The values are of the relaxed structure.", "rev-vdW-DF2": -1.75, "r²SCAN+rVV10": -1.77, "optB88-vdW": -1.75, "BEEF-vdW": -1.7}, {"member": "R = octadecyl", "note": "Protons moved as it relaxed. In each cell the molecules have given 4 to the face, where by the equation they give 2. The values are of the relaxed structure. One of the face's Ga has moved by 1.3 Å under the layer, and the values include that change of the face.", "rev-vdW-DF2": -1.81, "r²SCAN+rVV10": -1.81, "optB88-vdW": -1.8, "BEEF-vdW": -1.75}], "agreement": {"margin": 0.3, "all methods": {"on_each_member's_sign": {"agree": 5, "disagree": 0, "too_close_to_tell": 1}, "on_each_pair's_order": {"agree": 5, "disagree": 0, "too_close_to_tell": 10}}, "r²SCAN+rVV10 against rev-vdW-DF2": {"on_each_member's_sign": {"agree": 5, "disagree": 0, "too_close_to_tell": 1}, "on_each_pair's_order": {"agree": 5, "disagree": 0, "too_close_to_tell": 10}, "mean_difference": -0.00833, "mean_absolute_difference_as_percent_of_the_mean_size": 0.7, "mean_absolute_difference_in_changes_between_members_as_percent_of_their_mean_size": 2.2}, "optB88-vdW against rev-vdW-DF2": {"on_each_member's_sign": {"agree": 5, "disagree": 0, "too_close_to_tell": 1}, "on_each_pair's_order": {"agree": 5, "disagree": 0, "too_close_to_tell": 10}, "mean_difference": 0.005, "mean_absolute_difference_as_percent_of_the_mean_size": 0.3, "mean_absolute_difference_in_changes_between_members_as_percent_of_their_mean_size": 0.9}, "BEEF-vdW against rev-vdW-DF2": {"on_each_member's_sign": {"agree": 5, "disagree": 0, "too_close_to_tell": 1}, "on_each_pair's_order": {"agree": 5, "disagree": 0, "too_close_to_tell": 10}, "mean_difference": 0.0567, "mean_absolute_difference_as_percent_of_the_mean_size": 3.6, "mean_absolute_difference_in_changes_between_members_as_percent_of_their_mean_size": 1.5}}}]}